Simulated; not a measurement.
{"series": "Diffusion of Y along grain boundaries of Rh (fcc)", "what_changes": "the boundary", "about": "These values are gathered from the members' own records, and the series may have further members that aren't given here. A pair of members is compared in the methods that have both. The methods disagree on it if two put it in opposite orders, each by more than any stated margin, and it's otherwise too close to tell if one is within that margin. Signs are counted likewise. A percentage is null where the mean size is within the margin. Agreement between methods doesn't show that they're right.", "quantities": [{"quantity": "activation energy in the easiest direction, in eV", "methods_and_checks": ["r²SCAN forms and saddles in the DFT code, from a learned potential's search, with the other methods as single points on those structures, scaled to their own lattices. They're at 0 K, with one defect in a small periodic cell. Each activation energy counts from the lowest state in its own cell, so a boundary that binds the mover can have a higher one than the crystal and still carry more. H, B, C, N and O were made to travel only as interstitials. This sort missed its lab check, of activation energies in metals. Differences between guests in one metal were off by 0.41 eV, or 148% of their measured size. Differences between metals' self-diffusion were off by 0.50 eV, or 54% of their measured size. Most guests' measurements are of the triple product, which includes segregation, and were compared with the route's top over the guest in the perfect crystal. The median of three of our higher-energy boundaries stood for a polycrystal. Each was taken in its easiest direction, though a real polycrystal needs the harder ones too."], "members": [{"member": "Σ11 (113)[1-10] symmetric tilt boundary", "r²SCAN": 2.64, "PBEsol": 2.74, "RPBE": 2.43}, {"member": "Σ5 (210)[001] symmetric tilt boundary", "r²SCAN": 2.75, "PBEsol": 2.91, "RPBE": 2.5}, {"member": "Σ5 (310)[001] symmetric tilt boundary", "note": "For Y as an interstitial, or on a site beside an interstitial Rh atom, at the boundary: in this narrow cell it can travel through its periodic image, by a closed row of displaced atoms or by leaving a part of itself behind, which is no lone defect's route. Such forms, and the hops whose proposed paths do so, were set aside. ", "r²SCAN": 3.0, "PBEsol": 3.13, "RPBE": 2.74}], "agreement": {"margin": 0.05, "all methods": {"on_each_member's_sign": {"agree": 3, "disagree": 0}, "on_each_pair's_order": {"agree": 3, "disagree": 0}}, "PBEsol against r²SCAN": {"on_each_member's_sign": {"agree": 3, "disagree": 0}, "on_each_pair's_order": {"agree": 3, "disagree": 0}, "mean_difference": 0.13, "mean_absolute_difference_as_percent_of_the_mean_size": 4.6, "mean_absolute_difference_in_changes_between_members_as_percent_of_their_mean_size": 16.7}, "RPBE against r²SCAN": {"on_each_member's_sign": {"agree": 3, "disagree": 0}, "on_each_pair's_order": {"agree": 3, "disagree": 0}, "mean_difference": -0.24, "mean_absolute_difference_as_percent_of_the_mean_size": 8.6, "mean_absolute_difference_in_changes_between_members_as_percent_of_their_mean_size": 13.9}}}, {"quantity": "segregation energy of the lowest state, in eV (negative where it's bound)", "methods_and_checks": ["r²SCAN forms and saddles in the DFT code, from a learned potential's search, with the other methods as single points on those structures, scaled to their own lattices. They're at 0 K, with one defect in a small periodic cell. Each activation energy counts from the lowest state in its own cell, so a boundary that binds the mover can have a higher one than the crystal and still carry more. H, B, C, N and O were made to travel only as interstitials. This sort missed its lab check, of activation energies in metals. Differences between guests in one metal were off by 0.41 eV, or 148% of their measured size. Differences between metals' self-diffusion were off by 0.50 eV, or 54% of their measured size. Most guests' measurements are of the triple product, which includes segregation, and were compared with the route's top over the guest in the perfect crystal. The median of three of our higher-energy boundaries stood for a polycrystal. Each was taken in its easiest direction, though a real polycrystal needs the harder ones too."], "members": [{"member": "Σ11 (113)[1-10] symmetric tilt boundary", "r²SCAN": -0.73, "PBEsol": -0.63, "RPBE": -0.66}, {"member": "Σ5 (210)[001] symmetric tilt boundary", "r²SCAN": -2.02, "PBEsol": -2.07, "RPBE": -1.88}, {"member": "Σ5 (310)[001] symmetric tilt boundary", "note": "For Y as an interstitial, or on a site beside an interstitial Rh atom, at the boundary: in this narrow cell it can travel through its periodic image, by a closed row of displaced atoms or by leaving a part of itself behind, which is no lone defect's route. Such forms, and the hops whose proposed paths do so, were set aside. ", "r²SCAN": -1.85, "PBEsol": -1.94, "RPBE": -1.73}], "agreement": {"margin": 0.05, "all methods": {"on_each_member's_sign": {"agree": 3, "disagree": 0}, "on_each_pair's_order": {"agree": 3, "disagree": 0}}, "PBEsol against r²SCAN": {"on_each_member's_sign": {"agree": 3, "disagree": 0}, "on_each_pair's_order": {"agree": 3, "disagree": 0}, "mean_difference": -0.0133, "mean_absolute_difference_as_percent_of_the_mean_size": 5.2, "mean_absolute_difference_in_changes_between_members_as_percent_of_their_mean_size": 14.7}, "RPBE against r²SCAN": {"on_each_member's_sign": {"agree": 3, "disagree": 0}, "on_each_pair's_order": {"agree": 3, "disagree": 0}, "mean_difference": 0.11, "mean_absolute_difference_as_percent_of_the_mean_size": 7.2, "mean_absolute_difference_in_changes_between_members_as_percent_of_their_mean_size": 5.4}}}, {"quantity": "activation energy in the easiest direction less the perfect crystal's, in eV", "methods_and_checks": ["r²SCAN forms and saddles in the DFT code, from a learned potential's search, with the other methods as single points on those structures, scaled to their own lattices. They're at 0 K, with one defect in a small periodic cell. Each activation energy counts from the lowest state in its own cell, so a boundary that binds the mover can have a higher one than the crystal and still carry more. H, B, C, N and O were made to travel only as interstitials. This sort missed its lab check, of activation energies in metals. Differences between guests in one metal were off by 0.41 eV, or 148% of their measured size. Differences between metals' self-diffusion were off by 0.50 eV, or 54% of their measured size. Most guests' measurements are of the triple product, which includes segregation, and were compared with the route's top over the guest in the perfect crystal. The median of three of our higher-energy boundaries stood for a polycrystal. Each was taken in its easiest direction, though a real polycrystal needs the harder ones too."], "members": [{"member": "Σ11 (113)[1-10] symmetric tilt boundary", "r²SCAN": -0.49, "PBEsol": -0.73, "RPBE": -0.47}, {"member": "Σ5 (210)[001] symmetric tilt boundary", "r²SCAN": -0.38, "PBEsol": -0.56, "RPBE": -0.4}, {"member": "Σ5 (310)[001] symmetric tilt boundary", "note": "For Y as an interstitial, or on a site beside an interstitial Rh atom, at the boundary: in this narrow cell it can travel through its periodic image, by a closed row of displaced atoms or by leaving a part of itself behind, which is no lone defect's route. Such forms, and the hops whose proposed paths do so, were set aside. ", "r²SCAN": -0.13, "PBEsol": -0.33, "RPBE": -0.17}], "agreement": {"margin": 0.05, "all methods": {"on_each_member's_sign": {"agree": 3, "disagree": 0}, "on_each_pair's_order": {"agree": 3, "disagree": 0}}, "PBEsol against r²SCAN": {"on_each_member's_sign": {"agree": 3, "disagree": 0}, "on_each_pair's_order": {"agree": 3, "disagree": 0}, "mean_difference": -0.207, "mean_absolute_difference_as_percent_of_the_mean_size": 62.0, "mean_absolute_difference_in_changes_between_members_as_percent_of_their_mean_size": 16.7}, "RPBE against r²SCAN": {"on_each_member's_sign": {"agree": 3, "disagree": 0}, "on_each_pair's_order": {"agree": 3, "disagree": 0}, "mean_difference": -0.0133, "mean_absolute_difference_as_percent_of_the_mean_size": 8.0, "mean_absolute_difference_in_changes_between_members_as_percent_of_their_mean_size": 16.7}}}, {"quantity": "activation energy of that mover's dilute flux in the easiest direction less the perfect crystal's, in eV (with the segregation energy counted)", "methods_and_checks": ["r²SCAN forms and saddles in the DFT code, from a learned potential's search, with the other methods as single points on those structures, scaled to their own lattices. They're at 0 K, with one defect in a small periodic cell. Each activation energy counts from the lowest state in its own cell, so a boundary that binds the mover can have a higher one than the crystal and still carry more. H, B, C, N and O were made to travel only as interstitials. This sort missed its lab check, of activation energies in metals. Differences between guests in one metal were off by 0.41 eV, or 148% of their measured size. Differences between metals' self-diffusion were off by 0.50 eV, or 54% of their measured size. Most guests' measurements are of the triple product, which includes segregation, and were compared with the route's top over the guest in the perfect crystal. The median of three of our higher-energy boundaries stood for a polycrystal. Each was taken in its easiest direction, though a real polycrystal needs the harder ones too."], "members": [{"member": "Σ11 (113)[1-10] symmetric tilt boundary", "r²SCAN": -1.22, "PBEsol": -1.36, "RPBE": -1.14}, {"member": "Σ5 (210)[001] symmetric tilt boundary", "r²SCAN": -2.4, "PBEsol": -2.63, "RPBE": -2.28}, {"member": "Σ5 (310)[001] symmetric tilt boundary", "note": "For Y as an interstitial, or on a site beside an interstitial Rh atom, at the boundary: in this narrow cell it can travel through its periodic image, by a closed row of displaced atoms or by leaving a part of itself behind, which is no lone defect's route. Such forms, and the hops whose proposed paths do so, were set aside. ", "r²SCAN": -1.98, "PBEsol": -2.27, "RPBE": -1.89}], "agreement": {"margin": 0.05, "all methods": {"on_each_member's_sign": {"agree": 3, "disagree": 0}, "on_each_pair's_order": {"agree": 3, "disagree": 0}}, "PBEsol against r²SCAN": {"on_each_member's_sign": {"agree": 3, "disagree": 0}, "on_each_pair's_order": {"agree": 3, "disagree": 0}, "mean_difference": -0.22, "mean_absolute_difference_as_percent_of_the_mean_size": 11.8, "mean_absolute_difference_in_changes_between_members_as_percent_of_their_mean_size": 12.7}, "RPBE against r²SCAN": {"on_each_member's_sign": {"agree": 3, "disagree": 0}, "on_each_pair's_order": {"agree": 3, "disagree": 0}, "mean_difference": 0.0967, "mean_absolute_difference_as_percent_of_the_mean_size": 5.2, "mean_absolute_difference_in_changes_between_members_as_percent_of_their_mean_size": 3.4}}}]}